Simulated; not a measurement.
{"material": "Cmcm InPO₄(010) on Pmn2₁ Ag₃PS₄(110)", "family": "junctions of semiconductors and insulators", "design": {"substrate": "Ag3PS4", "film": "InPO4", "fit": 1}, "method": "One abrupt interface between two stoichiometric slabs in vacuum, at 0 K, with the film strained to the substrate. Indices are on the axes of each space group's standard setting. Each crystal was relaxed beforehand in r²SCAN+rVV10 in VASP. The learned potential PET-MAD ranked its faces and endings, and with D3 chose the arrangement, and but for magnetic metals and some other magnets set the film's thinning and inner displacements and each slab's far face, which DFT holds as they are. r²SCAN+rVV10 in our DFT code (PAW, 480 eV, dipole correction) relaxed up to 6 Å on each side of the interface, and the same atoms of each slab alone, for up to three pairs of endings. The values are those of the pair with the highest work of separation less the cost of its two cuts, which is the potential's less what the bare slabs gain in DFT. Band edges are those of the unstrained bulk crystals in HSE06, plus any spin–orbit shift from r²SCAN in VASP, lined up by the atoms' potentials in each slab's middle, and followed to the interface along any field there.", "check_against_measurements": {"summary": "The valence offsets were compared with published measurements on 103 pairs, whatever face was measured, and the conduction offsets on 40, many of them derived from measured gaps. They were 0.91 and 0.93 eV off (root mean square). Half of the valence offsets were within 0.38 eV, but 19 missed by over 1 eV, and the worst by 3.9 eV. Sorted afterwards, those with a face that is said to be made neutral by a partly filled plane, or with a warning of a field, did no better than predicting no change, and those with a gap of over 6 eV were about 1.2 eV off. The work and the dipole are unchecked. About a fifth of the library was added after this comparison: most of its magnets, ordered alloys and semimetals, every crystal of over 24 atoms, and those with Pr, Nd or a noble gas.", "properties": {"valence offset": {"bar": "missed, with a mean error in a change of 0.92 eV, against a bar of 0.35 and 1.76 for predicting no change", "least_change_taken_as_resolved": "0.95 eV"}, "conduction offset": {"bar": "missed, with a mean error in a change of 0.70 eV, against a bar of 0.35 and 1.42 for predicting no change", "least_change_taken_as_resolved": "0.95 eV"}}}, "warnings": ["Nothing tests how far the two crystals would react in time, or whether this interface could be grown. Other faces, endings or oxygen contents can give very different values."], "caution": "Some of these results are doubtful; see the notes after them.", "substrate": {"formula": "Ag3PS4", "space_group": "Pmn2_1", "lattice_lengths_A": [7.557, 6.855, 6.489], "face": "(110)", "cells_in_the_ending": 1, "outer_planes_before_relaxing": "Ag, AgS₂ at 0.4 Å, Ag at 0.9 Å, S at 1.4 Å", "on_the_relaxed_bare_face": "each element's outermost atom lies at a depth of 0.0 Å for S, 0.6 Å for Ag and 1.5 Å for P", "hse06_gap_eV": 2.3, "r2scan_rvv10_gap_without_spin_orbit_coupling_eV": 1.55, "spin_orbit_coupling_included": true, "bare_ionisation_energy_eV": 6.03, "bare_electron_affinity_eV": 3.74}, "film": {"formula": "InPO4", "space_group": "Cmcm", "lattice_lengths_A": [5.329, 7.944, 6.783], "face": "(010)", "cells_in_the_ending": 1, "outer_planes_before_relaxing": "O₂, P at 0.8 Å, In₂O₂ at 1.8 Å, O₂ at 2.2 Å", "on_the_relaxed_bare_face": "each element's outermost atom lies at a depth of 0.0 Å for O, 1.0 Å for P and 2.1 Å for In", "note": "The lattice lengths are the unstrained crystal's, and the bare levels the strained film's.", "hse06_gap_eV": 4.53, "r2scan_rvv10_gap_without_spin_orbit_coupling_eV": 3.34, "spin_orbit_coupling_included": true, "bare_ionisation_energy_eV": 10.39, "bare_electron_affinity_eV": 5.87}, "fit": "2 cells of InPO₄(010) on 1 of Ag₃PS₄(110), with [001] along [001], in 66.2 Å² and 200 atoms; the film is strained by −4.3% and −4.3% in the plane and +4.1% along its normal", "values": {"valence_offset_eV": -4.18, "conduction_offset_eV": -1.95, "work_of_separation_J_per_m2": 0.32, "shortest_distance_across_A": 2.46, "interface_dipole_eV": 0.18, "alignment": "staggered (type II), with the lower conduction edge in InPO₄ and the higher valence edge in Ag₃PS₄"}, "standard_errors": {"valence_offset_eV": 0.2, "conduction_offset_eV": 0.2, "interface_dipole_eV": 0.2}, "definitions": {"valence_offset_eV": "The film's valence edge less the substrate's.", "conduction_offset_eV": "The film's conduction edge less the substrate's.", "work_of_separation_J_per_m2": "The energy to part the interface into two relaxed slabs, with the film still strained.", "shortest_distance_across_A": "The shortest distance between an atom of the substrate and one of the film.", "interface_dipole_eV": "How far joining raises the film's levels against the substrate's, from where a common vacuum level puts them.", "standard_errors": "Rough allowances for tied endings, a field in a slab, charge in r²SCAN's bands or a semimetal's gap on the k-mesh. They aren't statistical, and leave out the method's own error."}, "search": ["the learned potential PET-MAD, with D3's dispersion, relaxed 32 placings, and has a work of separation of 0.48 J/m² for this one", "Ag₃PS₄ ends, before relaxing and in one cell of its face, in Ag, AgS₂ at 0.4 Å, Ag at 0.9 Å, S at 1.4 Å", "InPO₄ ends, before relaxing and in one cell of its face, in O₂, P at 0.8 Å, In₂O₂ at 1.8 Å, O₂ at 2.2 Å"], "other_endings": [], "bonding": "shortest distance across 2.46 Å (O–Ag, the film's atom first); contacts within 1.17 times their covalent radii and 0.7 Å of both atoms' shortest: O–Ag 1.5 per nm² at 2.46 Å", "structure": {"cell_A": [[6.489, 0.0, 0.0], [0.0, 10.203, 0.0], [0.0, 0.0, 60.48]], "symbols": "Ag S Ag S Ag S S P P S S Ag S Ag S Ag Ag S Ag S Ag S S P P S S Ag S Ag S Ag Ag S Ag S Ag S S P P S S Ag S Ag S Ag Ag S Ag S Ag S S P P S S Ag S Ag S Ag Ag S Ag S Ag S S P P S S Ag S Ag S Ag O O P O O In In O O P O O O O P O O In In O O P O O O O P O O In In O O P O O O O P O O In In O O P O O O O P O O In In O O P O O O O P O O In In O O P O O O O P O O In In O O P O O O O P O O In In O O P O O O O P O O In In O O P O O O O P O O In In O O P O O", "substrate_atoms": 80, "positions_from_the_learned_potential_A": [[0.5, 3.48, 7.5], [2.8, 2.8, 6.9], [3.56, 4.92, 7.91], [5.88, 5.7, 7.4], [0.56, 9.79, 8.91], [2.81, 9.9, 7.93], [5.54, 1.5, 8.21], [3.48, 1.57, 8.39], [0.02, 6.14, 9.3], [2.07, 6.28, 9.35], [5.68, 7.96, 9.8], [3.17, 8.55, 9.96], [2.88, 2.14, 10.3], [0.36, 2.41, 10.28], [5.83, 4.73, 10.65], [3.26, 4.64, 10.93], [6.47, 8.89, 11.99], [2.55, 8.57, 12.35], [3.58, 0.64, 12.35], [6.02, 1.16, 12.4], [0.34, 5.3, 12.84], [2.78, 5.39, 13.36], [5.45, 7.33, 13.71], [3.41, 7.32, 13.73], [0.17, 1.71, 14.28], [2.21, 1.7, 14.3], [6.02, 3.64, 14.65], [3.58, 3.74, 15.16], [2.78, 7.87, 15.61], [0.34, 8.39, 15.66], [5.79, 0.46, 15.66], [3.22, 0.14, 16.02], [6.47, 4.29, 17.07], [2.55, 3.96, 17.42], [3.58, 6.24, 17.43], [6.02, 6.76, 17.48], [0.34, 0.69, 17.92], [2.78, 0.78, 18.44], [5.45, 2.73, 18.79], [3.41, 2.71, 18.8], [0.17, 7.31, 19.36], [2.21, 7.3, 19.37], [6.02, 9.24, 19.73], [3.58, 9.34, 20.24], [2.78, 3.27, 20.69], [0.34, 3.79, 20.73], [5.79, 6.06, 20.74], [3.22, 5.74, 21.09], [6.47, 9.88, 22.15], [2.55, 9.56, 22.5], [3.58, 1.63, 22.51], [6.02, 2.15, 22.55], [0.34, 6.29, 23.0], [2.78, 6.38, 23.51], [5.45, 8.32, 23.87], [3.41, 8.31, 23.88], [0.17, 2.71, 24.44], [2.21, 2.69, 24.45], [6.02, 4.63, 24.8], [3.58, 4.73, 25.32], [2.78, 8.86, 25.77], [0.34, 9.39, 25.81], [5.79, 1.46, 25.82], [3.23, 1.11, 26.12], [6.3, 5.46, 27.33], [2.42, 4.97, 27.48], [3.5, 7.21, 27.71], [5.91, 7.91, 27.75], [0.18, 1.62, 28.13], [2.68, 1.75, 28.48], [5.31, 3.73, 28.87], [3.26, 3.69, 28.9], [0.09, 8.49, 29.66], [2.15, 8.41, 29.61], [6.05, 0.2, 30.07], [3.55, 0.21, 30.28], [2.57, 4.15, 30.75], [0.27, 5.03, 30.56], [5.83, 7.29, 31.13], [3.44, 6.52, 30.67], [6.32, 4.24, 53.58], [2.4, 3.75, 53.14], [1.02, 4.28, 52.71], [0.81, 3.38, 51.4], [1.18, 5.79, 52.11], [6.0, 1.77, 51.27], [2.66, 2.19, 51.65], [4.26, 5.73, 51.31], [4.42, 3.24, 51.18], [4.34, 4.52, 50.28], [5.61, 4.65, 49.48], [3.08, 4.48, 49.46], [6.25, 2.01, 49.22], [2.31, 1.92, 49.54], [1.14, 1.99, 48.61], [1.21, 5.88, 47.64], [1.2, 3.21, 47.65], [6.08, 4.54, 47.36], [2.83, 4.54, 47.36], [4.45, 3.21, 47.06], [4.46, 5.87, 47.07], [4.45, 1.98, 46.1], [5.73, 1.98, 45.31], [3.18, 2.0, 45.3], [6.42, 4.55, 45.27], [2.49, 4.53, 45.27], [1.21, 4.54, 44.48], [1.21, 3.33, 43.51], [1.2, 5.76, 43.51], [6.08, 1.99, 43.22], [2.83, 1.99, 43.22], [4.45, 5.76, 42.93], [4.46, 3.32, 42.94], [4.45, 4.53, 41.96], [5.73, 4.53, 41.17], [3.18, 4.55, 41.17], [6.42, 2.0, 41.13], [2.49, 1.98, 41.13], [1.21, 1.99, 40.35], [1.21, 5.88, 39.37], [1.2, 3.21, 39.38], [6.08, 4.54, 39.08], [2.83, 4.54, 39.08], [4.45, 3.21, 38.79], [4.46, 5.87, 38.8], [4.38, 1.98, 37.85], [5.52, 2.0, 36.88], [2.99, 1.99, 37.28], [6.35, 4.56, 36.99], [2.39, 4.46, 36.79], [1.05, 4.67, 36.09], [0.94, 3.51, 34.98], [1.13, 6.0, 35.29], [5.91, 1.92, 34.81], [2.73, 2.44, 35.3], [4.92, 5.89, 34.86], [4.34, 3.45, 34.43], [4.53, 4.88, 33.7], [5.54, 4.68, 32.66], [3.13, 5.47, 33.36], [6.32, 9.34, 53.58], [2.4, 8.85, 53.14], [1.02, 9.38, 52.71], [0.81, 8.48, 51.4], [1.18, 0.69, 52.11], [6.0, 6.87, 51.27], [2.66, 7.29, 51.65], [4.26, 0.62, 51.31], [4.42, 8.34, 51.18], [4.34, 9.62, 50.28], [5.61, 9.75, 49.48], [3.08, 9.58, 49.46], [6.25, 7.11, 49.22], [2.31, 7.03, 49.54], [1.14, 7.09, 48.61], [1.21, 0.77, 47.64], [1.2, 8.31, 47.65], [6.08, 9.64, 47.36], [2.83, 9.64, 47.36], [4.45, 8.31, 47.06], [4.46, 0.77, 47.07], [4.45, 7.09, 46.1], [5.73, 7.08, 45.31], [3.18, 7.1, 45.3], [6.42, 9.65, 45.27], [2.49, 9.63, 45.27], [1.21, 9.64, 44.48], [1.21, 8.43, 43.51], [1.2, 0.66, 43.51], [6.08, 7.09, 43.22], [2.83, 7.09, 43.22], [4.45, 0.66, 42.93], [4.46, 8.42, 42.94], [4.45, 9.64, 41.96], [5.73, 9.63, 41.17], [3.18, 9.65, 41.17], [6.42, 7.1, 41.13], [2.49, 7.08, 41.13], [1.21, 7.09, 40.35], [1.21, 0.77, 39.37], [1.2, 8.31, 39.38], [6.08, 9.64, 39.08], [2.83, 9.64, 39.08], [4.45, 8.31, 38.79], [4.46, 0.77, 38.8], [4.51, 7.09, 37.85], [5.88, 7.11, 37.21], [3.33, 7.08, 36.92], [0.0, 9.57, 36.82], [2.54, 9.65, 36.99], [1.34, 9.77, 36.11], [1.44, 8.62, 34.99], [1.26, 0.9, 35.32], [6.13, 7.56, 35.23], [2.97, 7.02, 34.85], [3.95, 0.79, 34.83], [4.48, 8.56, 34.37], [4.37, 10.01, 33.67], [5.8, 0.32, 33.39], [3.39, 9.92, 32.56]], "relaxed_positions_A": [[0.5, 3.48, 7.5], [2.8, 2.8, 6.9], [3.56, 4.92, 7.91], [5.88, 5.7, 7.4], [0.56, 9.79, 8.91], [2.81, 9.9, 7.93], [5.54, 1.5, 8.21], [3.48, 1.57, 8.39], [0.02, 6.14, 9.3], [2.07, 6.28, 9.35], [5.68, 7.96, 9.8], [3.17, 8.55, 9.96], [2.88, 2.14, 10.3], [0.36, 2.41, 10.28], [5.83, 4.73, 10.65], [3.26, 4.64, 10.93], [6.47, 8.89, 11.99], [2.55, 8.57, 12.35], [3.58, 0.64, 12.35], [6.02, 1.16, 12.4], [0.34, 5.3, 12.84], [2.78, 5.39, 13.36], [5.45, 7.33, 13.71], [3.41, 7.32, 13.73], [0.17, 1.71, 14.28], [2.21, 1.7, 14.3], [6.02, 3.64, 14.65], [3.58, 3.74, 15.16], [2.78, 7.87, 15.61], [0.34, 8.39, 15.66], [5.79, 0.46, 15.66], [3.22, 0.14, 16.02], [6.47, 4.29, 17.07], [2.55, 3.96, 17.42], [3.58, 6.24, 17.43], [6.02, 6.76, 17.48], [0.34, 0.69, 17.92], [2.78, 0.78, 18.44], [5.45, 2.73, 18.79], [3.41, 2.71, 18.8], [0.17, 7.31, 19.36], [2.21, 7.3, 19.37], [6.02, 9.24, 19.73], [3.58, 9.34, 20.24], [2.78, 3.27, 20.69], [0.34, 3.79, 20.73], [5.79, 6.06, 20.74], [3.22, 5.74, 21.09], [6.47, 9.88, 22.15], [2.55, 9.56, 22.5], [3.58, 1.63, 22.51], [6.02, 2.15, 22.55], [0.34, 6.29, 23.0], [2.78, 6.38, 23.51], [5.45, 8.32, 23.87], [3.41, 8.31, 23.88], [0.17, 2.71, 24.44], [2.21, 2.69, 24.45], [6.02, 4.63, 24.8], [3.58, 4.73, 25.32], [2.78, 8.86, 25.77], [0.34, 9.39, 25.81], [5.79, 1.46, 25.82], [3.26, 1.12, 26.11], [6.35, 5.42, 27.26], [2.45, 5.01, 27.51], [3.54, 7.27, 27.66], [5.97, 7.88, 27.82], [0.19, 1.62, 28.12], [2.68, 1.78, 28.47], [5.33, 3.72, 28.87], [3.27, 3.71, 28.89], [0.16, 8.5, 29.71], [2.22, 8.39, 29.66], [6.11, 0.21, 30.11], [3.63, 0.19, 30.17], [2.61, 4.19, 30.76], [0.29, 5.02, 30.46], [5.93, 7.28, 31.23], [3.61, 6.51, 30.6], [6.33, 4.31, 53.53], [2.41, 3.82, 53.09], [1.03, 4.34, 52.66], [0.82, 3.44, 51.34], [1.19, 5.85, 52.06], [6.01, 1.84, 51.22], [2.67, 2.25, 51.59], [4.27, 5.79, 51.26], [4.43, 3.31, 51.12], [4.35, 4.58, 50.23], [5.62, 4.71, 49.42], [3.1, 4.54, 49.41], [6.26, 2.07, 49.17], [2.32, 1.99, 49.49], [1.15, 2.05, 48.56], [1.22, 5.94, 47.59], [1.21, 3.27, 47.6], [6.09, 4.61, 47.31], [2.84, 4.61, 47.3], [4.47, 3.27, 47.01], [4.48, 5.94, 47.02], [4.46, 2.05, 46.05], [5.74, 2.04, 45.26], [3.19, 2.06, 45.25], [6.43, 4.62, 45.22], [2.5, 4.59, 45.22], [1.22, 4.61, 44.43], [1.22, 3.39, 43.46], [1.21, 5.82, 43.46], [6.09, 2.06, 43.17], [2.84, 2.06, 43.17], [4.47, 5.82, 42.88], [4.48, 3.39, 42.88], [4.46, 4.6, 41.91], [5.74, 4.59, 41.12], [3.19, 4.61, 41.11], [6.43, 2.07, 41.08], [2.5, 2.04, 41.08], [1.22, 2.06, 40.29], [1.22, 5.94, 39.32], [1.21, 3.27, 39.33], [6.09, 4.61, 39.03], [2.84, 4.61, 39.03], [4.47, 3.27, 38.74], [4.48, 5.94, 38.75], [4.4, 2.05, 37.79], [5.56, 2.05, 36.84], [3.01, 2.06, 37.21], [6.34, 4.61, 36.97], [2.38, 4.53, 36.84], [1.06, 4.68, 36.09], [0.96, 3.51, 35.02], [1.14, 5.98, 35.25], [5.9, 1.92, 34.75], [2.72, 2.37, 35.2], [4.88, 5.84, 34.87], [4.33, 3.42, 34.42], [4.51, 4.85, 33.69], [5.57, 4.67, 32.69], [3.1, 5.41, 33.37], [6.33, 9.41, 53.53], [2.41, 8.92, 53.09], [1.03, 9.44, 52.66], [0.82, 8.55, 51.34], [1.19, 0.75, 52.06], [6.01, 6.94, 51.22], [2.67, 7.35, 51.59], [4.27, 0.69, 51.26], [4.43, 8.41, 51.12], [4.35, 9.68, 50.23], [5.62, 9.82, 49.42], [3.1, 9.64, 49.41], [6.26, 7.17, 49.17], [2.32, 7.09, 49.49], [1.15, 7.15, 48.56], [1.22, 0.84, 47.59], [1.21, 8.37, 47.6], [6.09, 9.71, 47.31], [2.84, 9.71, 47.3], [4.47, 8.37, 47.01], [4.48, 0.84, 47.02], [4.46, 7.15, 46.05], [5.74, 7.14, 45.26], [3.19, 7.17, 45.25], [6.43, 9.72, 45.22], [2.5, 9.7, 45.22], [1.22, 9.71, 44.43], [1.22, 8.49, 43.46], [1.21, 0.72, 43.46], [6.09, 7.16, 43.17], [2.84, 7.16, 43.17], [4.47, 0.72, 42.88], [4.48, 8.49, 42.88], [4.46, 9.7, 41.91], [5.74, 9.7, 41.12], [3.19, 9.72, 41.11], [6.43, 7.17, 41.08], [2.5, 7.14, 41.08], [1.22, 7.16, 40.29], [1.22, 0.84, 39.32], [1.21, 8.37, 39.33], [6.09, 9.71, 39.03], [2.84, 9.71, 39.03], [4.47, 8.37, 38.74], [4.48, 0.84, 38.75], [4.5, 7.15, 37.77], [5.84, 7.19, 37.08], [3.28, 7.13, 36.9], [0.01, 9.66, 36.88], [2.54, 9.7, 36.96], [1.31, 9.78, 36.12], [1.4, 8.61, 35.04], [1.23, 0.88, 35.28], [6.13, 7.49, 35.02], [2.96, 7.02, 34.8], [3.98, 0.75, 34.86], [4.44, 8.54, 34.33], [4.34, 10.01, 33.64], [5.78, 0.29, 33.38], [3.32, 9.98, 32.58]], "largest_force_eV_per_A": 0.062}, "notes_on_the_results": {"warnings": ["In the slab of InPO₄, the elements' potentials have shifted from the bulk's by amounts that differ by 0.28 eV, and their mean places its edges.", "In r²SCAN's narrower gaps the two crystals' bands overlap, so charge that passes between them may make the offsets too small."]}, "run_times": ["structure search with the learned potential PET-MAD and D3 (200 atoms): 480 s on 16 vCPUs (Intel Xeon).", "r²SCAN+rVV10 potentials and edges of a bulk crystal in our DFT code, 2 runs (12 to 16 atoms): 8 to 18 s each on 16 vCPUs (AMD EPYC, Intel Xeon).", "HSE06 band edges of a bulk crystal in our DFT code, 2 runs (12 to 16 atoms): 8 to 18 s each on 16 vCPUs (AMD EPYC).", "r²SCAN+rVV10 relaxation of a slab in our DFT code, 3 runs (80 to 200 atoms): 91 to 832 s each on 16 vCPUs (AMD EPYC).", "r²SCAN+rVV10 single point of a slab in our DFT code, 3 runs (80 to 200 atoms): 34 to 264 s each on 16 vCPUs (AMD EPYC, Intel Xeon)."]}